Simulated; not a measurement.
{"material": "Pnma BaCu₂S₂(101) on P-3m1 La₂O₂Se(0001)", "family": "junctions of semiconductors and insulators", "design": {"substrate": "La2O2Se", "film": "BaCu2S2", "fit": 1}, "method": "One abrupt interface between two stoichiometric slabs in vacuum, at 0 K, with the film strained to the substrate. Indices are on the axes of each space group's standard setting. Each crystal was relaxed beforehand in r²SCAN+rVV10 in VASP. The learned potential PET-MAD ranked its faces and endings, and with D3 chose the arrangement, and but for magnetic metals and some other magnets set the film's thinning and inner displacements and each slab's far face, which DFT holds as they are. r²SCAN+rVV10 in our DFT code (PAW, 480 eV, dipole correction) relaxed up to 6 Å on each side of the interface, and the same atoms of each slab alone, for up to three pairs of endings. The values are those of the pair with the highest work of separation less the cost of its two cuts, which is the potential's less what the bare slabs gain in DFT. Band edges are those of the unstrained bulk crystals in HSE06, plus any spin–orbit shift from r²SCAN in VASP, lined up by the atoms' potentials in each slab's middle, and followed to the interface along any field there.", "check_against_measurements": {"summary": "The valence offsets were compared with published measurements on 103 pairs, whatever face was measured, and the conduction offsets on 40, many of them derived from measured gaps. They were 0.91 and 0.93 eV off (root mean square). Half of the valence offsets were within 0.38 eV, but 19 missed by over 1 eV, and the worst by 3.9 eV. Sorted afterwards, those with a face that is said to be made neutral by a partly filled plane, or with a warning of a field, did no better than predicting no change, and those with a gap of over 6 eV were about 1.2 eV off. The work and the dipole are unchecked. About a fifth of the library was added after this comparison: most of its magnets, ordered alloys and semimetals, every crystal of over 24 atoms, and those with Pr, Nd or a noble gas.", "properties": {"valence offset": {"bar": "missed, with a mean error in a change of 0.92 eV, against a bar of 0.35 and 1.76 for predicting no change", "least_change_taken_as_resolved": "0.95 eV"}, "conduction offset": {"bar": "missed, with a mean error in a change of 0.70 eV, against a bar of 0.35 and 1.42 for predicting no change", "least_change_taken_as_resolved": "0.95 eV"}}}, "warnings": ["Nothing tests how far the two crystals would react in time, or whether this interface could be grown. Other faces, endings or oxygen contents can give very different values."], "caution": "Some of these results are doubtful; see the notes after them.", "substrate": {"formula": "La2O2Se", "space_group": "P-3m1", "lattice_lengths_A": [4.074, 4.074, 7.153], "face": "(0001)", "cells_in_the_ending": 1, "outer_planes_before_relaxing": "O, La at 0.6 Å, Se at 2.7 Å", "on_the_relaxed_bare_face": "each element's outermost atom lies at a depth of 0.0 Å for O, 0.6 Å for La and 2.6 Å for Se", "hse06_gap_eV": 3.26, "r2scan_rvv10_gap_without_spin_orbit_coupling_eV": 2.71, "spin_orbit_coupling_included": true, "bare_ionisation_energy_eV": 4.81, "bare_electron_affinity_eV": 1.55}, "film": {"formula": "BaCu2S2", "space_group": "Pnma", "lattice_lengths_A": [9.189, 4.003, 10.32], "face": "(101)", "cells_in_the_ending": 1, "outer_planes_before_relaxing": "CuS, S at 0.6 Å, BaCu at 0.9 Å, BaCu at 1.8 Å", "on_the_relaxed_bare_face": "each element's outermost atom lies at a depth of 0.0 Å for S, 0.6 Å for Cu and 1.0 Å for Ba", "note": "The lattice lengths are the unstrained crystal's, and the bare levels the strained film's.", "hse06_gap_eV": 2.03, "r2scan_rvv10_gap_without_spin_orbit_coupling_eV": 1.29, "spin_orbit_coupling_included": true, "bare_ionisation_energy_eV": 4.95, "bare_electron_affinity_eV": 2.91}, "fit": "1 cell of BaCu₂S₂(101) on 4 of La₂O₂Se(0001), with [010] along [11-20], in 57.5 Å² and 140 atoms; the film is strained by +2.1% and +1.8% in the plane and −1.8% along its normal", "values": {"valence_offset_eV": 1.28, "conduction_offset_eV": 0.05, "work_of_separation_J_per_m2": 0.85, "shortest_distance_across_A": 2.04, "interface_dipole_eV": 1.41, "alignment": "between types I and II, as the two conduction edges are nearly level"}, "standard_errors": {"work_of_separation_J_per_m2": 0.01, "valence_offset_eV": 0.55, "conduction_offset_eV": 0.55, "interface_dipole_eV": 0.45}, "definitions": {"valence_offset_eV": "The film's valence edge less the substrate's.", "conduction_offset_eV": "The film's conduction edge less the substrate's.", "work_of_separation_J_per_m2": "The energy to part the interface into two relaxed slabs, with the film still strained.", "shortest_distance_across_A": "The shortest distance between an atom of the substrate and one of the film.", "interface_dipole_eV": "How far joining raises the film's levels against the substrate's, from where a common vacuum level puts them.", "standard_errors": "Rough allowances for tied endings, a field in a slab, charge in r²SCAN's bands or a semimetal's gap on the k-mesh. They aren't statistical, and leave out the method's own error."}, "search": ["the learned potential PET-MAD, with D3's dispersion, relaxed 48 placings of 3 pairs of endings, and has a work of separation of 0.96 J/m² for this one", "La₂O₂Se ends, before relaxing and in one cell of its face, in O, La at 0.6 Å, Se at 2.7 Å", "BaCu₂S₂ ends, before relaxing and in one cell of its face, in CuS, S at 0.6 Å, BaCu at 0.9 Å, BaCu at 1.8 Å"], "other_endings": ["in the same DFT with BaCu₂S₂ ending in S, BaCu at 1.2 Å, CuS at 2.1 Å, S₂ at 3.1 Å, which ranks 0.01 J/m² behind: valence offset +0.18 eV, conduction offset −1.05 eV, dipole +0.51 eV and work of separation 0.87 J/m², with a bare ionisation energy of 5.14 eV for BaCu₂S₂ and Cu–O nearest across (its joined cell's furthest atom, of O, moved 1.79 Å; less sure, for a rearranged joined cell and a slab that may have changed form)", "in the same DFT with BaCu₂S₂ ending in S₂, BaCu at 0.6 Å, Cu at 1.0 Å, Cu at 1.5 Å, which ranks 0.06 J/m² behind: valence offset +1.07 eV, conduction offset −0.16 eV, dipole +1.03 eV and work of separation 0.79 J/m², with a bare ionisation energy of 4.78 eV for BaCu₂S₂ and Cu–O nearest across (its joined cell's furthest atom, of Cu, moved 0.99 Å; less sure, for a slab that may have changed form)", "another pair of endings ties with the first, in this ranking or in the potential's alone, so its values could have come first"], "bonding": "shortest distance across 2.04 Å (Cu–O, the film's atom first); contacts within 1.17 times their covalent radii and 0.7 Å of both atoms' shortest: Cu–O 3.5 per nm² at 2.04–2.08 Å, Ba–O 3.5 per nm² at 2.70–2.74 Å, S–La 5.2 per nm² at 2.84–3.43 Å", "structure": {"cell_A": [[4.074, 0.0, 0.0], [0.0, 14.113, 0.0], [0.0, 0.0, 60.48]], "symbols": "O La Se La O O La Se La O O La Se La O O La Se La O O La Se La O O La Se La O O La Se La O O La Se La O O La Se La O O La Se La O O La Se La O O La Se La O S S Cu Ba Cu Cu Ba Cu S S S Cu S Ba Cu Cu Ba S Cu S S S Cu Ba Cu Cu Ba Cu S S S Cu S Ba Cu Cu Ba S Cu S S S Cu Ba Cu Cu Ba Cu S S S Cu S Ba Cu Cu Ba S Cu S S S Cu Ba Cu Cu Ba Cu S S S Cu S Ba Cu Cu Ba S Cu S", "substrate_atoms": 60, "positions_from_the_learned_potential_A": [[4.07, 2.35, 6.65], [2.03, 1.18, 7.19], [4.07, 0.0, 9.27], [-0.0, 2.35, 11.34], [2.04, 1.18, 11.97], [-0.0, 2.35, 13.74], [2.04, 1.18, 14.37], [0.0, 0.0, 16.43], [-0.0, 2.35, 18.5], [2.04, 1.18, 19.13], [-0.0, 2.35, 20.9], [2.04, 1.2, 21.52], [0.09, 0.06, 23.71], [3.81, 2.67, 25.74], [1.67, 2.64, 27.01], [2.04, 5.88, 6.65], [4.07, 4.7, 7.19], [2.04, 3.53, 9.27], [2.04, 5.88, 11.34], [4.07, 4.7, 11.97], [2.04, 5.88, 13.74], [4.07, 4.7, 14.37], [2.04, 3.53, 16.43], [2.04, 5.88, 18.5], [4.07, 4.7, 19.13], [2.04, 5.88, 20.9], [4.05, 4.72, 21.53], [1.92, 3.56, 23.56], [1.93, 5.93, 25.8], [3.94, 4.87, 26.08], [4.07, 9.41, 6.65], [2.03, 8.23, 7.19], [4.07, 7.06, 9.27], [-0.0, 9.41, 11.34], [2.04, 8.23, 11.97], [-0.0, 9.41, 13.74], [2.04, 8.23, 14.37], [4.07, 7.06, 16.43], [-0.0, 9.41, 18.5], [2.04, 8.23, 19.13], [-0.0, 9.41, 20.9], [2.03, 8.2, 21.51], [4.04, 7.08, 23.6], [0.07, 9.31, 25.65], [2.1, 8.43, 26.38], [2.04, 12.94, 6.65], [4.07, 11.76, 7.19], [2.04, 10.59, 9.27], [2.04, 12.94, 11.34], [-0.0, 11.76, 11.97], [2.04, 12.94, 13.74], [-0.0, 11.76, 14.37], [2.04, 10.58, 16.43], [2.04, 12.94, 18.5], [-0.0, 11.76, 19.13], [2.04, 12.94, 20.9], [0.01, 11.75, 21.49], [2.1, 10.49, 23.52], [2.2, 12.68, 25.41], [0.24, 11.58, 26.19], [0.59, 0.16, 53.83], [2.61, 6.62, 53.51], [2.62, 1.03, 53.29], [0.58, 4.16, 53.15], [2.61, 8.7, 52.61], [0.57, 7.16, 52.42], [2.62, 12.18, 52.12], [0.59, 0.89, 51.68], [0.58, 9.66, 51.8], [2.61, 2.44, 51.39], [0.58, 5.7, 50.54], [2.62, 4.52, 50.37], [0.58, 13.39, 50.02], [2.62, 7.84, 49.65], [0.58, 10.71, 49.68], [2.62, 13.5, 48.91], [0.58, 2.2, 48.83], [2.62, 10.76, 48.51], [0.58, 5.58, 48.13], [2.62, 4.38, 47.93], [0.58, 7.74, 47.15], [2.61, 0.53, 46.88], [2.61, 9.16, 46.73], [0.58, 12.0, 46.5], [2.62, 2.83, 46.13], [0.57, 0.99, 45.66], [2.62, 5.94, 45.29], [0.58, 8.79, 45.06], [0.58, 3.3, 44.9], [2.62, 10.19, 44.64], [0.58, 13.55, 43.86], [2.62, 12.36, 43.67], [0.58, 7.18, 43.28], [2.62, 1.62, 42.96], [0.58, 4.44, 42.88], [2.62, 7.26, 42.17], [0.58, 10.08, 42.09], [2.62, 4.52, 41.77], [0.58, 13.45, 41.38], [2.62, 12.25, 41.19], [0.58, 1.5, 40.41], [2.61, 8.4, 40.14], [2.61, 2.92, 39.99], [0.58, 5.76, 39.76], [2.62, 10.71, 39.39], [0.57, 8.87, 38.92], [2.62, 13.82, 38.55], [0.58, 2.55, 38.31], [0.58, 11.17, 38.16], [2.62, 3.95, 37.9], [0.58, 7.31, 37.12], [2.62, 6.12, 36.92], [0.58, 0.94, 36.54], [2.62, 9.5, 36.21], [0.58, 12.31, 36.14], [2.62, 1.02, 35.43], [0.58, 3.84, 35.35], [2.62, 12.39, 35.02], [0.58, 7.21, 34.64], [2.62, 6.01, 34.44], [0.58, 9.38, 33.67], [2.61, 2.16, 33.4], [2.61, 10.79, 33.25], [0.58, 13.63, 33.02], [2.58, 4.45, 32.66], [0.59, 2.64, 32.2], [2.46, 7.53, 31.68], [0.3, 10.21, 31.55], [0.53, 4.89, 31.51], [2.72, 11.93, 31.22], [0.69, 1.12, 30.42], [2.73, 14.11, 30.26], [0.34, 8.95, 29.62], [2.64, 3.26, 29.42], [0.45, 5.95, 29.46], [2.36, 8.53, 28.46], [0.74, 11.82, 28.84], [2.48, 6.18, 28.62], [0.95, 0.95, 27.88], [2.99, 14.01, 27.81]], "relaxed_positions_A": [[4.07, 2.35, 6.65], [2.03, 1.18, 7.19], [4.07, 0.0, 9.27], [0.0, 2.35, 11.34], [2.04, 1.18, 11.97], [0.0, 2.35, 13.74], [2.04, 1.18, 14.37], [0.0, 0.0, 16.43], [0.0, 2.35, 18.5], [2.04, 1.18, 19.13], [0.0, 2.35, 20.9], [2.04, 1.2, 21.53], [0.06, 0.04, 23.68], [3.84, 2.64, 25.76], [1.71, 2.67, 27.0], [2.04, 5.88, 6.65], [4.07, 4.7, 7.19], [2.04, 3.53, 9.27], [2.04, 5.88, 11.34], [4.07, 4.7, 11.97], [2.04, 5.88, 13.74], [4.07, 4.7, 14.37], [2.04, 3.53, 16.43], [2.04, 5.88, 18.5], [4.07, 4.7, 19.13], [2.04, 5.88, 20.9], [4.05, 4.71, 21.55], [1.94, 3.54, 23.56], [1.93, 5.9, 25.81], [3.94, 4.86, 26.08], [4.07, 9.41, 6.65], [2.03, 8.23, 7.19], [4.07, 7.06, 9.27], [0.0, 9.41, 11.34], [2.04, 8.23, 11.97], [0.0, 9.41, 13.74], [2.04, 8.23, 14.37], [4.07, 7.06, 16.43], [0.0, 9.41, 18.5], [2.04, 8.23, 19.13], [0.0, 9.41, 20.9], [2.03, 8.2, 21.53], [4.04, 7.07, 23.59], [0.06, 9.3, 25.68], [2.09, 8.4, 26.36], [2.04, 12.94, 6.65], [4.07, 11.76, 7.19], [2.04, 10.59, 9.27], [2.04, 12.94, 11.34], [0.0, 11.76, 11.97], [2.04, 12.94, 13.74], [0.0, 11.76, 14.37], [2.04, 10.58, 16.43], [2.04, 12.94, 18.5], [0.0, 11.76, 19.13], [2.04, 12.94, 20.9], [0.01, 11.74, 21.5], [2.09, 10.5, 23.53], [2.17, 12.69, 25.45], [0.22, 11.58, 26.19], [0.61, 0.17, 53.86], [2.63, 6.64, 53.54], [2.64, 1.04, 53.31], [0.6, 4.18, 53.17], [2.63, 8.71, 52.63], [0.59, 7.17, 52.45], [2.64, 12.19, 52.14], [0.61, 0.91, 51.7], [0.6, 9.67, 51.82], [2.64, 2.45, 51.41], [0.6, 5.71, 50.56], [2.64, 4.54, 50.4], [0.6, 13.4, 50.04], [2.64, 7.85, 49.67], [0.6, 10.72, 49.71], [2.64, 13.51, 48.94], [0.6, 2.22, 48.86], [2.64, 10.77, 48.53], [0.6, 5.59, 48.15], [2.64, 4.39, 47.95], [0.6, 7.76, 47.17], [2.63, 0.54, 46.9], [2.63, 9.17, 46.76], [0.6, 12.01, 46.52], [2.64, 2.85, 46.15], [0.6, 1.01, 45.68], [2.64, 5.96, 45.32], [0.6, 8.8, 45.08], [0.6, 3.31, 44.93], [2.64, 10.21, 44.66], [0.6, 13.57, 43.88], [2.64, 12.38, 43.69], [0.6, 7.19, 43.3], [2.64, 1.64, 42.98], [0.6, 4.45, 42.9], [2.64, 7.27, 42.19], [0.6, 10.09, 42.11], [2.64, 4.53, 41.79], [0.6, 13.46, 41.41], [2.64, 12.27, 41.21], [0.6, 1.52, 40.43], [2.63, 8.41, 40.16], [2.63, 2.93, 40.01], [0.6, 5.77, 39.78], [2.64, 10.72, 39.41], [0.6, 8.88, 38.94], [2.64, 13.83, 38.58], [0.6, 2.56, 38.34], [0.6, 11.18, 38.18], [2.64, 3.97, 37.92], [0.6, 7.33, 37.14], [2.64, 6.14, 36.95], [0.6, 0.95, 36.56], [2.64, 9.51, 36.24], [0.6, 12.32, 36.16], [2.64, 1.03, 35.45], [0.6, 3.85, 35.37], [2.64, 12.41, 35.05], [0.6, 7.22, 34.66], [2.64, 6.03, 34.47], [0.6, 9.39, 33.69], [2.63, 2.17, 33.42], [2.63, 10.8, 33.27], [0.6, 13.64, 33.04], [2.62, 4.44, 32.69], [0.62, 2.68, 32.22], [2.5, 7.54, 31.7], [0.35, 10.24, 31.58], [0.56, 4.91, 31.53], [2.73, 11.94, 31.22], [0.7, 1.14, 30.42], [2.73, 14.13, 30.29], [0.34, 9.01, 29.59], [2.67, 3.3, 29.44], [0.49, 5.95, 29.46], [2.37, 8.55, 28.41], [0.76, 11.87, 28.86], [2.52, 6.22, 28.65], [1.03, 0.99, 27.95], [3.07, 14.08, 27.76]], "largest_force_eV_per_A": 0.018}, "notes_on_the_results": {"warnings": ["The joined cell has rearranged, moving an atom of O in La₂O₂Se by 1.7 Å, and another search could end elsewhere.", "In the joined cell, through much of the slab of BaCu₂S₂, some distances between neighbours have changed by about 0.3 Å beyond any strain, so it may no longer have the structure that is named."]}, "run_times": ["structure search with the learned potential PET-MAD and D3 (140 atoms): 290 s on 16 vCPUs (Intel Xeon).", "r²SCAN+rVV10 potentials and edges of a bulk crystal in our DFT code, 2 runs (5 to 20 atoms): 5 to 8 s each on 16 vCPUs (AMD EPYC).", "HSE06 band edges of a bulk crystal in our DFT code (5 atoms): 7 s on 16 vCPUs (AMD EPYC).", "HSE06 band edges of a bulk crystal in our DFT code (20 atoms): 9 s on 60 vCPUs (AMD EPYC).", "r²SCAN+rVV10 relaxation of a slab in our DFT code, 7 runs (60 to 140 atoms): 92 to 1,410 s each on 16 vCPUs (Intel Xeon).", "r²SCAN+rVV10 single point of a slab in our DFT code, 7 runs (60 to 140 atoms): 74 to 554 s each on 16 vCPUs (Intel Xeon)."]}